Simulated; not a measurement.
{"formula": "Ta2NbO6", "space_group": "P4_2/mnm", "property": "orbital make-up of the electronic states", "method": {"name": "r²SCAN, with Löwdin's projections of the states", "program": "our DFT code", "known_error": "In our tests on 61 crystals, our DFT code and VASP agreed within 0.05 eV on a centre and 1 point on a share nine times in ten, but another choice of orbitals often changes a share by 10 to 60% of itself, and typically moves a centre by 0.1 eV, or by 0.3 for an early metal's d and 0.7 for a metal's p."}, "notes": ["Our DFT code projects the states on free atoms' orbitals, made orthogonal by Löwdin's method, and our own script averages over energy, so counts and shares are approximate.", "A shell's centre is the mean energy of the middle 80% of its filled states, over all its element's atoms, and its marks are the means around their 10% and 90% points. Its count includes its share of the bonds, so a formally empty shell has one too.", "What a shell has below the lowest energy that is counted, as in the 2s bands of N, O and F, is left out, so its count can be short.", "Energies are from the valence-band top, and states are counted down to −12 eV. A shell may have gaps between its marks, so its centre is a mean and needn't be a level. Weight in a distant band can pull a mark far out, and the centre too.", "The shares of the highest filled and the lowest empty state are means over any states that are degenerate with them. Those within 0.3 eV can differ, since a flatter band nearby can outweigh that state.", "The rest of the states lies in shells that aren't named, such as most elements' outer s, or in no orbital, as between the atoms. Most metals' empty p shells aren't projected on, so their neighbours' counts and shares take in part of that weight.", "These states are calculated without spin–orbit coupling, which would split Ta 5d.", "The remaining notes are on the crystal's structure and ground state.", "r²SCAN can choose the wrong magnetic order, or give one to a crystal that really has none."], "caution": "The crystal's structure or ground state is in some doubt; see the notes after the results.", "values": {"filled_shells": {"Ta 5d": {"electrons_per_atom": 2.5, "centre_eV": -6.16, "lower_mark_eV": -8.4, "upper_mark_eV": -0.7}, "Nb 4d": {"electrons_per_atom": 3.2, "centre_eV": -3.63, "lower_mark_eV": -8.0, "upper_mark_eV": -0.2}, "O 2p": {"electrons_per_atom": 4.9, "centre_eV": -5.86, "lower_mark_eV": -8.1, "upper_mark_eV": -4.0}}, "shares_within_0.3_eV_of_the_valence_band_top_percent": {"Nb 4d": 52, "Ta 5d": 29, "O 2p": 16, "the rest": 3}, "shares_within_0.3_eV_of_the_conduction_band_bottom_percent": {"Ta 5d": 46, "Nb 4d": 42, "O 2p": 10, "the rest": 2}, "shares_of_the_highest_filled_state_percent": {"Nb 4d": 52, "Ta 5d": 27, "O 2p": 19, "the rest": 2}, "shares_of_the_lowest_empty_state_percent": {"Ta 5d": 48, "Nb 4d": 40, "O 2p": 10, "the rest": 3}}, "structure": {"cell": {"a": 4.956, "c": 8.684}, "sites": [["Ta", "4e", 0, 0, 0.3201], ["Nb", "2a", 0, 0, 0], ["O", "4f", 0.3062, 0.3062, 0], ["O", "8j", 0.2822, 0.2822, 0.3296]], "relaxed_in": "r²SCAN", "starting_structure": "a guess, made by putting other elements into another crystal's structure, and relaxing or resizing it with learned potentials"}, "ground_state": {"method": "r²SCAN", "program": "our DFT code", "energy_above_hull_meV_per_atom": 67, "magnetic_order": "antiferromagnetic"}, "notes_on_the_results": {"notes": ["The remaining notes are on the crystal's structure and ground state.", "Without a U, the gap in r²SCAN of a compound with moments on an open d shell can be several times too narrow."]}, "run_times": {"this_property": ["Our DFT code, r²SCAN single point with density of states (36 atoms, 72 k-points, 462-point k-mesh for the density of states, spin-polarised): 5.4 min on 16 vCPUs (AMD EPYC)."]}}